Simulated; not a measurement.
{"property": "binding of a point defect to a dislocation", "host": "Rh", "host_structure": "fcc", "dislocation": "1/2⟨110⟩ 60° dislocation", "burgers_vector": "1/2⟨110⟩, 2.67 Å long", "line": "⟨110⟩", "glide_plane": "{111}", "defect": "interstitial N", "series": ["Interstitials at the 1/2⟨110⟩ 60° dislocation in Rh, by defect", "Interstitial N at the dislocations of Rh, by dislocation", "Interstitial N at the 1/2⟨110⟩ 60° dislocation in fcc elements, by host"], "definition": "The defect's energy in the perfect crystal less that at its best place found at the core, each over the same cell without it, so that a positive value means attraction. The defect is defined by the atoms added and removed, and may take any shape.", "cell": "A periodic cell of 630 atoms, 8.0 Å long along the line, has two straight dislocations of opposite sign. Each lies 24 Å from the nearest other, and the cell was strained to cancel its mean normal stresses across the line, which leaves shear stresses of up to 1.8 GPa. Like dislocations repeat every 41 Å on a glide plane, which makes a split or spread core narrower than a lone one. One dislocation takes the defect.", "method": "Plane-wave PAW DFT in our DFT code, at 0 K, with no vibrations or spin–orbit coupling. Every run has a cutoff of 330 eV (the middle of its fade, and below the program's default for many elements), with our DFT code's larger frozen core for Rh, and Gaussian smearing of 0.25 eV. PBEsol relaxed the structures, at its own lattice. The values in r²SCAN and RPBE are single points on those, scaled to each one's own volume. Each supercell's energy follows our DFT code's search for lower electronic states, magnetic ones included. The reference is a perfect supercell of 243 atoms with the same length along the line. Forces are under 0.02 eV/Å, with the atoms over 11 Å across the line from the defect held, on a 1×1×2 k-mesh that is shifted by a quarter step. Half-shifted meshes of 2×3×8 and 3×3×8 in the two cells, run from the same moments with no new search, change PBEsol's binding by +0.05 eV, which is added to each method's value. They also decide between places within 0.08 eV.", "search": "At the core the learned potential PET-MAD made 72 relaxations, from unlike hollows and other places and from random leaps. DFT relaxed 4 structures: the lowest of those. The perfect crystal was searched likewise, with 1 in DFT.", "known_errors": "This kind of calculation narrowly missed its check against measurements. r²SCAN gave 9 of 13 bindings within a factor of 1.5 (median error 18%), while H in Al, N in Fe, O in Ta and Ag in Al were 36 to 70% too weak. Differences between like cases had 13 of 16 signs right, but a median error of 53%, where 50% was allowed. That covers only the hosts Al, Fe, Ni, Cu, Ag, Ta and W. In a test with embedded-atom potentials, this cell bound a vacancy 15% more strongly in Al and 26% more strongly in Cu than a cell over twice as wide. In 5 DFT repeats, a line at least half as long again changed the binding by 0.015 eV (3%) on average. In 11 random cases, a search twice as wide and from another seed changed none by over 0.03 eV (3%). On nine bindings in Al, Cu, Mo and W, eight of them in smaller cells, r²SCAN in VASP differed by 0.012 eV (2%) on average, and by at most 0.035 eV (9%). On 27 in Al, Nb and Ta it differed by 0.029 eV (4%) on average, and most for Fe, whose moments differed too: by 0.12 eV (14%) in Ta, and by 0.23 eV in Nb, where our DFT code found no binding. In 58 tests of r²SCAN, PBEsol and RPBE on small cells, these settings gave forces within 0.5% of those at 600 eV with the default cores.", "binding_energy_eV": {"PBEsol": 1.02, "r²SCAN": 1.18, "RPBE": 1.03}, "agreement": "All find attraction. They span 0.16 eV, or 15% of their mean size.", "by_place": {"about": "PBEsol's binding at each unlike place that it relaxed, on the relaxations' mesh, plus the finer meshes' change of the best place's binding. So the other rows can be 0.1 eV off.", "columns": ["x from the core's middle (Å)", "y", "the clean site's volume (% over the crystal's)", "nearest atoms", "binding (eV)"], "rows": [[-3.7, 1.7, 5.1, "4 Rh at 1.88–1.90 Å", 1.02], [-4.3, 0.9, 2.4, "4 Rh at 1.89–1.93 Å", 0.89], [-4.1, 2.1, 5.6, "5 Rh at 1.93–2.04 Å", 0.88], [-6.5, 2.2, 4.0, "5 Rh at 1.91–2.03 Å", 0.69]]}, "structures_in_PBEsol": {"about": "Of the main states. Atoms are given in Å from the guest, with z along the line, and at the core y normal to {111}. The crystal's nearest neighbours are 2.67 Å apart. An interstitial's clean site is the six nearest atoms of the clean cell. A Löwdin charge depends on its basis, and suits only a comparison of the two places.", "clean_core": {"atoms_unlike_the_crystal's_by_common_neighbour_analysis_in_2.67_ang_of_line": {"hcp": 7, "other": 3}}, "at_the_core": {"ang_from_the_core's_middle": 4.1, "side": "away from the extra half-plane (stretched)", "clean_site's_Voronoi_volume_percent_over_the_crystal's": 5.1, "nearest_atoms": "4 Rh at 1.88–1.90 Å", "host_atoms_that_moved_over_0.3_bonds": 0, "Lowdin_charge_e": -0.5, "moment_added_to_the_cell_muB": 0.0, "atoms": ["N 0.00 0.00 0.00", "Rh -1.83 -0.44 0.01", "Rh 1.18 -0.47 1.40", "Rh 0.17 1.88 0.15", "Rh 1.18 -0.50 -1.40", "Rh 0.83 -2.74 -0.08", "Rh 0.14 1.72 -2.56", "Rh -1.58 -0.37 -2.67", "Rh -1.56 -0.36 2.70", "Rh -2.31 1.84 -1.25", "Rh -1.36 -2.64 1.28", "Rh -1.37 -2.64 -1.40", "Rh -2.31 1.84 1.45", "Rh 0.14 1.74 2.83", "Rh 2.67 1.73 -1.17", "Rh 2.69 1.74 1.52", "Rh 3.62 -0.41 0.05", "Rh 0.82 -2.71 2.60", "Rh 0.82 -2.71 -2.76"]}, "in_the_perfect_crystal": {"nearest_atoms": "6 Rh at 1.99 Å", "host_atoms_that_moved_over_0.3_bonds": 0, "Lowdin_charge_e": -0.58, "moment_added_to_the_cell_muB": 0.0, "atoms": ["N 0.00 0.00 0.00", "Rh 0.81 1.15 -1.40", "Rh -0.81 -1.15 1.40", "Rh -0.81 -1.15 -1.40", "Rh 0.81 1.15 1.40", "Rh -1.62 1.15 0.00", "Rh 1.63 -1.15 0.00", "Rh -1.57 1.11 -2.70", "Rh 1.57 -1.11 2.70", "Rh 1.57 -1.11 -2.71", "Rh -1.57 1.11 2.71", "Rh -3.14 -1.11 0.00", "Rh 3.14 1.11 0.00", "Rh 0.00 3.33 0.00", "Rh 0.00 -3.33 0.00"]}}, "run_times": ["PBEsol relaxation of the host alone in the dipole's cell, with a search for lower electronic states, in our DFT code (630 atoms): 153 s on one H200.", "a search of a defect's sites and shapes, with the learned potential PET-MAD, 2 runs (243 to 630 atoms): 229 to 321 s each on 16 vCPUs (AMD EPYC, Intel Xeon).", "PBEsol relaxation of the defect in the dipole's cell, with a search for lower electronic states, in our DFT code, 4 runs (631 atoms): 143 to 163 s each on one H200.", "PBEsol single point of the host alone in the dipole's cell, on a finer mesh, in our DFT code (630 atoms): 138 s on one H200.", "PBEsol single point of the defect in the dipole's cell, on a finer mesh, in our DFT code (631 atoms): 142 s on one H200.", "r²SCAN single point of the defect in the dipole's cell, with a search for lower electronic states, in our DFT code (631 atoms): 240 s on one H200.", "r²SCAN single point of the host alone in the dipole's cell, with a search for lower electronic states, in our DFT code (630 atoms): 235 s on one H200.", "RPBE single point of the defect in the dipole's cell, with a search for lower electronic states, in our DFT code (631 atoms): 146 s on one H200.", "RPBE single point of the host alone in the dipole's cell, with a search for lower electronic states, in our DFT code (630 atoms): 135 s on one H200.", "PBEsol relaxation of the host alone in the perfect supercell, with a search for lower electronic states, in our DFT code (243 atoms): 627 s on 16 vCPUs (AMD EPYC).", "PBEsol relaxation of the defect in the perfect supercell, with a search for lower electronic states, in our DFT code (244 atoms): 569 s on 16 vCPUs (AMD EPYC).", "PBEsol single point of the host alone in the perfect supercell, on a finer mesh, in our DFT code (243 atoms): 26 s on one H100.", "PBEsol single point of the defect in the perfect supercell, on a finer mesh, in our DFT code (244 atoms): 25 s on one H200.", "r²SCAN single point of the defect in the perfect supercell, with a search for lower electronic states, in our DFT code (244 atoms): 897 s on 16 vCPUs (AMD EPYC).", "r²SCAN single point of the host alone in the perfect supercell, with a search for lower electronic states, in our DFT code (243 atoms): 1,103 s on 16 vCPUs (AMD EPYC).", "RPBE single point of the defect in the perfect supercell, with a search for lower electronic states, in our DFT code (244 atoms): 722 s on 16 vCPUs (AMD EPYC).", "RPBE single point of the host alone in the perfect supercell, with a search for lower electronic states, in our DFT code (243 atoms): 514 s on 16 vCPUs (AMD EPYC)."]}